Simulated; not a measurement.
{"material": "Pmc2₁ InGaN₂(010) [wurtzite (10-10)] on Fdd2 Ba₃P₄(110)", "family": "junctions of semiconductors and insulators", "design": {"substrate": "Ba3P4", "film": "InGaN2", "fit": 1}, "method": "One abrupt interface between two stoichiometric slabs in vacuum, at 0 K, with the film strained to the substrate. Indices are on the axes of each space group's standard setting. Each crystal was relaxed beforehand in r²SCAN+rVV10 in VASP. The learned potential PET-MAD ranked its faces and endings, and with D3 chose the arrangement, and but for magnetic metals and some other magnets set the film's thinning and inner displacements and each slab's far face, which DFT holds as they are. r²SCAN+rVV10 in our DFT code (PAW, 480 eV, dipole correction) relaxed up to 6 Å on each side of the interface, and the same atoms of each slab alone, for up to three pairs of endings. The values are those of the pair with the highest work of separation less the cost of its two cuts, which is the potential's less what the bare slabs gain in DFT. That pair's bare substrate is then looked up in a table, made once beforehand, of the slabs that this library's calculations relaxed for the same cut of that face. The lowest in the same cell and on the same k-mesh is taken, unless one on another mesh, or in a smaller cell that tiles this one, is clearly lower. Any with more paired anions is passed over. The table's slab is run as it stands, in this cell and on this k-mesh, and here it's 0.07 J/m² lower than the search's own. So the work of separation, the substrate's bare levels and the dipole are that slab's. The bare film is the search's own, and may not be its lowest. The field that carries the joined cell's band edges to the interface is still fitted with the search's own slab. Band edges are those of the unstrained bulk crystals in HSE06, plus any spin–orbit shift, lined up by the atoms' potentials in each slab's middle, and followed to the interface along any field there. The spin–orbit shifts of Ba₃P₄ and InGaN₂ are from r²SCAN in VASP.", "check_against_measurements": {"summary": "The valence offsets were compared with published measurements on 103 pairs, whatever face was measured, and the conduction offsets on 40, many of them derived from measured gaps. They were 0.91 and 0.93 eV off (root mean square). Half of the valence offsets were within 0.38 eV, but 19 missed by over 1 eV, and the worst by 3.9 eV. Sorted afterwards, those with a face that is said to be made neutral by a partly filled plane, or with a warning of a field, did no better than predicting no change, and those with a gap of over 6 eV were about 1.2 eV off. The work and the dipole are unchecked. About a fifth of the library was added after this comparison: most of its magnets, ordered alloys and semimetals, every crystal of over 24 atoms, and those with Pr, Nd or a noble gas.", "properties": {"valence offset": {"bar": "missed, with a mean error in a change of 0.92 eV, against a bar of 0.35 and 1.76 for predicting no change", "least_change_taken_as_resolved": "0.95 eV"}, "conduction offset": {"bar": "missed, with a mean error in a change of 0.70 eV, against a bar of 0.35 and 1.42 for predicting no change", "least_change_taken_as_resolved": "0.95 eV"}}}, "known_limit": "Our DFT code often warns that a k-mesh, which is shifted off Γ, lacks the crystal's symmetry. For 107 bulk crystals with that warning, the HSE06 gaps were within 0.1 eV of VASP's. Its effect on the slabs is untested.", "warnings": ["Under this face, InGaN₂'s ordered cell has planes with unlike shares of In and Ga, where a random alloy's are alike. So its bare levels and the values belong to this ordering and ending, and needn't be the alloy's.", "InGaN₂ is a small ordered cell, which stands for a crystal whose mixed atoms are usually disordered. Its gap and band edges may differ from a random one's by a few tenths of an eV.", "Nothing tests how far the two crystals would react in time, or whether this interface could be grown. Other faces, endings or oxygen contents can give very different values."], "caution": "Some of these results are doubtful; see the notes after them.", "substrate": {"formula": "Ba3P4", "space_group": "Fdd2", "lattice_lengths_A": [14.824, 18.217, 6.184], "face": "(110)", "cells_in_the_ending": 1, "outer_planes_before_relaxing": "P, Ba₂ at 0.7 Å, P₃ at 1.8 Å, Ba₂ at 2.6 Å", "on_the_relaxed_bare_face": "each element's outermost atom lies at a depth of 0.0 Å for Ba and 0.7 Å for P", "hse06_gap_eV": 1.07, "r2scan_rvv10_gap_without_spin_orbit_coupling_eV": 0.64, "spin_orbit_coupling_included": true, "bare_ionisation_energy_eV": 2.6, "bare_electron_affinity_eV": 1.53}, "film": {"formula": "InGaN2", "space_group": "Pmc2_1", "lattice_lengths_A": [3.341, 5.848, 5.45], "face": "(010)", "cells_in_the_ending": 1, "outer_planes_before_relaxing": "InN, GaN at 1.0 Å, GaN at 2.8 Å", "on_the_relaxed_bare_face": "each element's outermost atom lies at a depth of 0.0 Å for N, 0.2 Å for In and 0.8 Å for Ga", "note": "The lattice lengths are the unstrained crystal's, and the bare levels the strained film's.", "hse06_gap_eV": 1.59, "r2scan_rvv10_gap_without_spin_orbit_coupling_eV": 0.82, "spin_orbit_coupling_included": true, "bare_ionisation_energy_eV": 5.86, "bare_electron_affinity_eV": 4.27}, "fit": "4 cells of InGaN₂(010) on 1 of Ba₃P₄(110), with [10-1] along [001], in 72.6 Å² and 184 atoms; the film is strained by +4.0% and −4.1% in the plane and +0.2% along its normal", "values": {"valence_offset_eV": -1.24, "conduction_offset_eV": -0.71, "work_of_separation_J_per_m2": 1.45, "shortest_distance_across_A": 1.79, "interface_dipole_eV": 2.02, "alignment": "staggered (type II), with the lower conduction edge in InGaN₂ and the higher valence edge in Ba₃P₄"}, "standard_errors": {"valence_offset_eV": 0.2, "conduction_offset_eV": 0.2, "interface_dipole_eV": 0.2}, "definitions": {"valence_offset_eV": "The film's valence edge less the substrate's.", "conduction_offset_eV": "The film's conduction edge less the substrate's.", "work_of_separation_J_per_m2": "The energy to part the interface into two relaxed slabs, with the film still strained.", "shortest_distance_across_A": "The shortest distance between an atom of the substrate and one of the film.", "interface_dipole_eV": "How far joining raises the film's levels against the substrate's, from where a common vacuum level puts them.", "standard_errors": "Rough allowances for tied endings, a field in a slab, charge in r²SCAN's bands or a semimetal's gap on the k-mesh. They aren't statistical, and leave out the method's own error."}, "search": ["the learned potential PET-MAD, with D3's dispersion, relaxed 64 placings of 2 pairs of endings, and has a work of separation of 1.48 J/m² for this one, against its own bare slabs", "Ba₃P₄ ends, before relaxing and in one cell of its face, in P, Ba₂ at 0.7 Å, P₃ at 1.8 Å, Ba₂ at 2.6 Å", "InGaN₂ ends, before relaxing and in one cell of its face, in InN, GaN at 1.0 Å, GaN at 2.8 Å", "InGaN₂'s indices are on its ordered cell's axes, and its (010) is the (10-10) face of its parent wurtzite"], "other_endings": ["with InGaN₂ ending in GaN, InN at 1.0 Å, the search's own cells rank 0.43 J/m² behind in the same DFT, and that pair was taken no further"], "bonding": "shortest distance across 1.79 Å (N–P, the film's atom first); contacts within 1.17 times their covalent radii and 0.7 Å of both atoms' shortest: N–P 1.4 per nm² at 1.79 Å, N–Ba 2.8 per nm² at 2.54–2.58 Å, In–P 4.1 per nm² at 2.59–2.85 Å, Ga–Ba 1.4 per nm² at 3.13 Å", "structure": {"cell_A": [[6.184, 0.0, 0.0], [0.0, 11.743, 0.0], [0.0, 0.0, 60.48]], "symbols": "P Ba Ba P P P Ba Ba P P P Ba Ba P P Ba Ba P P P Ba Ba P P P Ba Ba P P Ba Ba P P P Ba Ba P P P Ba Ba P P Ba Ba P P P Ba Ba P P P Ba Ba P In N Ga N N Ga N In In N Ga N N Ga N In In N Ga N N Ga N In In N Ga N N Ga N In In N Ga N N Ga N In In N Ga N N Ga N In In N Ga N N Ga N In In N Ga N N Ga N In In N Ga N N Ga N In In N Ga N N Ga N In In N Ga N N Ga N In In N Ga N N Ga N In In N Ga N N Ga N In In N Ga N N Ga N In In N Ga N N Ga N In In N Ga N N Ga N In", "substrate_atoms": 56, "positions_from_the_learned_potential_A": [[0.3, 8.52, 7.67], [0.13, 11.53, 8.38], [1.53, 5.77, 8.39], [1.63, 8.86, 9.36], [4.81, 4.76, 9.35], [6.12, 2.97, 9.29], [3.1, 2.47, 10.54], [4.67, 8.11, 10.19], [6.15, 1.51, 11.09], [4.7, 11.54, 11.03], [1.53, 7.47, 11.21], [1.6, 10.56, 12.17], [0.04, 4.65, 12.26], [0.13, 7.81, 12.91], [3.22, 3.84, 13.38], [3.15, 7.02, 14.02], [4.69, 1.05, 14.14], [4.6, 4.17, 15.09], [1.68, 0.13, 15.14], [3.05, 10.13, 15.16], [0.0, 9.36, 16.02], [1.55, 3.48, 16.02], [3.05, 8.58, 16.88], [1.68, 6.84, 16.91], [4.6, 2.8, 16.95], [4.69, 5.92, 17.9], [3.15, 11.69, 18.03], [3.22, 3.13, 18.66], [0.13, 10.9, 19.13], [0.05, 2.34, 19.77], [1.6, 8.11, 19.89], [1.51, 11.23, 20.84], [4.77, 7.19, 20.89], [6.15, 5.45, 20.91], [3.1, 4.68, 21.77], [4.64, 10.55, 21.77], [6.15, 3.91, 22.63], [4.77, 2.16, 22.65], [1.51, 9.87, 22.7], [1.6, 1.24, 23.65], [0.05, 7.02, 23.77], [0.13, 10.2, 24.41], [3.17, 6.28, 24.67], [3.19, 9.43, 25.52], [4.67, 3.5, 25.7], [4.51, 6.6, 26.39], [1.58, 2.42, 26.6], [3.08, 0.75, 26.76], [0.06, 11.7, 27.9], [1.52, 5.96, 27.36], [3.18, 11.14, 28.58], [1.93, 9.27, 28.73], [5.43, 4.78, 29.45], [4.91, 8.19, 29.16], [2.65, 2.5, 29.46], [3.34, 5.4, 29.81], [0.29, 10.52, 52.58], [1.96, 9.38, 52.81], [1.65, 7.66, 51.96], [3.27, 6.59, 51.75], [0.95, 8.06, 50.11], [5.51, 9.11, 49.93], [4.22, 7.93, 49.07], [2.41, 9.15, 49.04], [0.11, 10.61, 47.0], [1.91, 9.4, 46.94], [1.64, 7.65, 46.02], [3.27, 6.59, 45.91], [0.96, 8.06, 44.25], [5.5, 9.12, 44.14], [4.23, 7.93, 43.22], [2.43, 9.14, 43.16], [0.11, 10.61, 41.14], [1.91, 9.4, 41.08], [1.64, 7.65, 40.16], [3.27, 6.59, 40.06], [0.96, 8.06, 38.39], [5.5, 9.12, 38.29], [4.23, 7.93, 37.36], [2.43, 9.14, 37.31], [0.11, 10.62, 35.29], [1.9, 9.39, 35.21], [1.63, 7.64, 34.3], [3.26, 6.59, 34.25], [0.94, 8.02, 32.49], [5.5, 9.14, 32.43], [4.22, 7.97, 31.58], [2.37, 9.1, 31.39], [4.92, 7.59, 52.58], [0.42, 6.44, 52.81], [0.1, 4.72, 51.96], [1.73, 3.65, 51.75], [5.59, 5.12, 50.11], [3.97, 6.18, 49.93], [2.67, 5.0, 49.07], [0.86, 6.21, 49.04], [4.74, 7.67, 47.0], [0.37, 6.46, 46.94], [0.09, 4.72, 46.02], [1.73, 3.66, 45.91], [5.59, 5.12, 44.25], [3.96, 6.18, 44.14], [2.69, 4.99, 43.22], [0.88, 6.21, 43.16], [4.74, 7.67, 41.14], [0.37, 6.46, 41.08], [0.09, 4.72, 40.16], [1.73, 3.66, 40.06], [5.59, 5.12, 38.39], [3.96, 6.18, 38.29], [2.69, 4.99, 37.36], [0.88, 6.21, 37.31], [4.74, 7.7, 35.3], [0.36, 6.48, 35.24], [0.11, 4.73, 34.38], [1.75, 3.67, 34.22], [5.57, 5.13, 32.67], [3.99, 6.27, 32.51], [2.76, 5.05, 31.45], [0.77, 6.16, 31.4], [3.38, 4.65, 52.58], [5.06, 3.51, 52.81], [4.74, 1.79, 51.96], [0.18, 0.72, 51.75], [4.04, 2.19, 50.11], [2.42, 3.24, 49.93], [1.13, 2.06, 49.07], [5.5, 3.28, 49.04], [3.2, 4.74, 47.0], [5.01, 3.52, 46.94], [4.73, 1.78, 46.02], [0.18, 0.72, 45.91], [4.05, 2.19, 44.25], [2.41, 3.25, 44.14], [1.14, 2.06, 43.22], [5.52, 3.27, 43.16], [3.2, 4.74, 41.14], [5.01, 3.52, 41.08], [4.73, 1.78, 40.16], [0.18, 0.72, 40.06], [4.05, 2.19, 38.39], [2.41, 3.25, 38.29], [1.14, 2.06, 37.36], [5.52, 3.27, 37.31], [3.23, 4.74, 35.31], [5.02, 3.5, 35.22], [4.75, 1.76, 34.31], [0.2, 0.71, 34.16], [4.06, 2.16, 32.45], [2.41, 3.2, 32.5], [1.16, 2.07, 31.52], [5.61, 3.29, 31.56], [1.83, 1.71, 52.58], [3.51, 0.57, 52.81], [3.2, 10.6, 51.96], [4.82, 9.52, 51.75], [2.5, 10.99, 50.11], [0.88, 0.31, 49.93], [5.76, 10.87, 49.07], [3.96, 0.34, 49.04], [1.65, 1.8, 47.0], [3.46, 0.59, 46.94], [3.18, 10.59, 46.02], [4.82, 9.53, 45.91], [2.5, 11.0, 44.25], [0.87, 0.31, 44.14], [5.78, 10.86, 43.22], [3.97, 0.33, 43.16], [1.65, 1.8, 41.14], [3.46, 0.59, 41.08], [3.18, 10.59, 40.16], [4.82, 9.53, 40.06], [2.5, 11.0, 38.39], [0.87, 0.31, 38.29], [5.78, 10.86, 37.36], [3.97, 0.33, 37.31], [1.65, 1.79, 35.29], [3.46, 0.58, 35.2], [3.18, 10.56, 34.31], [4.84, 9.54, 34.21], [2.49, 10.94, 32.51], [0.88, 0.29, 32.35], [5.86, 10.82, 31.41], [4.1, 0.16, 31.57]], "relaxed_positions_A": [[0.3, 8.52, 7.67], [0.13, 11.53, 8.38], [1.53, 5.77, 8.39], [1.63, 8.86, 9.36], [4.81, 4.76, 9.35], [6.12, 2.97, 9.29], [3.1, 2.47, 10.54], [4.67, 8.11, 10.19], [6.15, 1.51, 11.09], [4.7, 11.54, 11.03], [1.53, 7.47, 11.21], [1.6, 10.56, 12.17], [0.04, 4.65, 12.26], [0.13, 7.81, 12.91], [3.22, 3.84, 13.38], [3.15, 7.02, 14.02], [4.69, 1.05, 14.14], [4.6, 4.17, 15.09], [1.68, 0.13, 15.14], [3.05, 10.13, 15.16], [0.0, 9.36, 16.02], [1.55, 3.48, 16.02], [3.05, 8.58, 16.88], [1.68, 6.84, 16.91], [4.6, 2.8, 16.95], [4.69, 5.92, 17.9], [3.15, 11.69, 18.03], [3.22, 3.13, 18.66], [0.13, 10.9, 19.13], [0.05, 2.34, 19.77], [1.6, 8.11, 19.89], [1.51, 11.23, 20.84], [4.77, 7.19, 20.89], [6.15, 5.45, 20.91], [3.1, 4.68, 21.77], [4.64, 10.55, 21.77], [6.15, 3.91, 22.63], [4.77, 2.16, 22.65], [1.51, 9.87, 22.7], [1.6, 1.24, 23.65], [0.05, 7.02, 23.77], [0.13, 10.2, 24.41], [3.18, 6.29, 24.7], [3.21, 9.39, 25.52], [4.67, 3.53, 25.7], [4.54, 6.61, 26.42], [1.61, 2.44, 26.58], [3.11, 0.77, 26.77], [0.1, 11.57, 27.46], [1.55, 5.98, 27.37], [3.27, 11.17, 28.61], [1.98, 9.34, 28.79], [5.41, 4.74, 29.46], [4.94, 8.23, 29.23], [2.55, 2.5, 29.47], [3.35, 5.39, 29.82], [0.29, 10.48, 52.62], [1.97, 9.34, 52.86], [1.65, 7.62, 52.01], [3.28, 6.55, 51.8], [0.96, 8.02, 50.16], [5.52, 9.07, 49.98], [4.22, 7.89, 49.12], [2.42, 9.11, 49.08], [0.11, 10.57, 47.04], [1.92, 9.36, 46.99], [1.64, 7.61, 46.06], [3.28, 6.55, 45.96], [0.96, 8.02, 44.29], [5.51, 9.08, 44.19], [4.24, 7.89, 43.27], [2.43, 9.1, 43.21], [0.11, 10.57, 41.19], [1.92, 9.36, 41.13], [1.64, 7.61, 40.21], [3.28, 6.55, 40.1], [0.96, 8.02, 38.43], [5.51, 9.08, 38.33], [4.24, 7.89, 37.41], [2.43, 9.1, 37.35], [0.12, 10.59, 35.33], [1.9, 9.35, 35.25], [1.63, 7.6, 34.33], [3.26, 6.55, 34.29], [0.92, 7.97, 32.54], [5.48, 9.1, 32.49], [4.19, 7.94, 31.64], [2.35, 9.08, 31.42], [4.93, 7.55, 52.62], [0.42, 6.4, 52.86], [0.11, 4.68, 52.01], [1.73, 3.61, 51.8], [5.6, 5.08, 50.16], [3.97, 6.14, 49.98], [2.68, 4.96, 49.12], [0.87, 6.17, 49.08], [4.75, 7.63, 47.04], [0.37, 6.42, 46.99], [0.1, 4.68, 46.06], [1.73, 3.61, 45.96], [5.6, 5.08, 44.29], [3.96, 6.14, 44.19], [2.69, 4.95, 43.27], [0.89, 6.17, 43.21], [4.75, 7.63, 41.19], [0.37, 6.42, 41.13], [0.1, 4.68, 40.21], [1.73, 3.61, 40.1], [5.6, 5.08, 38.43], [3.96, 6.14, 38.33], [2.69, 4.95, 37.41], [0.89, 6.17, 37.35], [4.74, 7.65, 35.34], [0.36, 6.44, 35.29], [0.11, 4.69, 34.41], [1.76, 3.64, 34.26], [5.57, 5.1, 32.71], [3.98, 6.23, 32.54], [2.77, 5.01, 31.47], [0.77, 6.11, 31.43], [3.38, 4.61, 52.62], [5.06, 3.47, 52.86], [4.75, 1.75, 52.01], [0.19, 0.68, 51.8], [4.05, 2.14, 50.16], [2.43, 3.2, 49.98], [1.13, 2.02, 49.12], [5.51, 3.24, 49.08], [3.2, 4.7, 47.04], [5.01, 3.48, 46.99], [4.74, 1.74, 46.06], [0.19, 0.68, 45.96], [4.05, 2.15, 44.29], [2.42, 3.21, 44.19], [1.15, 2.02, 43.27], [5.52, 3.23, 43.21], [3.2, 4.7, 41.19], [5.01, 3.48, 41.13], [4.74, 1.74, 40.21], [0.19, 0.68, 40.1], [4.05, 2.15, 38.43], [2.42, 3.21, 38.33], [1.15, 2.02, 37.41], [5.52, 3.23, 37.35], [3.24, 4.7, 35.35], [5.02, 3.45, 35.26], [4.75, 1.71, 34.33], [0.2, 0.67, 34.22], [4.05, 2.1, 32.49], [2.41, 3.15, 32.53], [1.14, 2.02, 31.58], [5.59, 3.26, 31.58], [1.84, 1.67, 52.62], [3.51, 0.53, 52.86], [3.2, 10.55, 52.01], [4.82, 9.48, 51.8], [2.5, 10.95, 50.16], [0.88, 0.26, 49.98], [5.77, 10.83, 49.12], [3.96, 0.3, 49.08], [1.66, 1.76, 47.04], [3.47, 0.55, 46.99], [3.19, 10.55, 46.06], [4.83, 9.49, 45.96], [2.51, 10.96, 44.29], [0.87, 0.27, 44.19], [5.79, 10.82, 43.27], [3.98, 0.29, 43.21], [1.66, 1.76, 41.19], [3.47, 0.55, 41.13], [3.19, 10.55, 40.21], [4.83, 9.49, 40.1], [2.51, 10.96, 38.43], [0.87, 0.27, 38.33], [5.79, 10.82, 37.41], [3.98, 0.29, 37.35], [1.65, 1.76, 35.32], [3.46, 0.54, 35.25], [3.18, 10.52, 34.34], [4.83, 9.5, 34.28], [2.49, 10.91, 32.55], [0.87, 0.25, 32.4], [5.84, 10.76, 31.51], [4.08, 0.13, 31.54]], "largest_force_eV_per_A": 0.04}, "notes_on_the_results": {"warnings": ["In r²SCAN's narrower gaps the two crystals' bands overlap, so charge that passes between them may make the offsets too small.", "The joined cell has rearranged, moving an atom of P in Ba₃P₄ by 1.4 Å, and another search could end elsewhere.", "The crystals have begun to react or mix, and the values include that. These atoms have lost at least half of their shortest bonds to their own crystal, and are bonded to the other: 1 P of Ba₃P₄ (from P to In).", "Alone, the slab of Ba₃P₄ has rearranged, moving an atom of P by 3.2 Å. Its bare levels are that slab's, and the work is measured against it.", "The method joins the film to the table's slab again only where under 0.5 J/m² of work is left, so this joined cell is the search's own, and may not be the lowest. A lower one would have a higher work, and could have another line-up and dipole.", "The comparison with measurements had each search's own bare slabs and joined cell, so it doesn't test a work that is found this way."]}, "run_times": ["structure search with the learned potential PET-MAD and D3 (184 atoms): 392 s on 16 vCPUs (AMD EPYC).", "r²SCAN+rVV10 potentials and edges of a bulk crystal in our DFT code, 2 runs (8 to 14 atoms): 4 to 18 s each on 16 vCPUs (AMD EPYC, Intel Xeon).", "HSE06 band edges of a bulk crystal in our DFT code, 2 runs (8 to 14 atoms): 19 to 22 s each on 16 vCPUs (AMD EPYC).", "r²SCAN+rVV10 relaxation of a slab in our DFT code, 5 runs (56 to 184 atoms): 171 to 751 s each on 16 vCPUs (Intel Xeon).", "r²SCAN+rVV10 single point of a slab in our DFT code, 5 runs (56 to 184 atoms): 40 to 266 s each on 16 vCPUs (Intel Xeon).", "r²SCAN+rVV10 single point of the table's slab in our DFT code (56 atoms): 56 s on 16 vCPUs (Intel Xeon).", "HSE06 band edges of Ba₃P₄, at listed points and over the zone, in our DFT code (14 atoms): 31 s on 16 vCPUs (AMD EPYC).", "HSE06 band edges of InGaN₂, at listed points and over the zone, in our DFT code (8 atoms): 9 s on 16 vCPUs (AMD EPYC)."]}